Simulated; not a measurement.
{"formula": "LuInBr6", "space_group": "C2", "property": "orbital make-up of the electronic states", "method": {"name": "r²SCAN+rVV10, with Löwdin's projections of the states", "program": "our DFT code", "known_error": "In our tests on 61 crystals, our DFT code and VASP agreed within 0.05 eV on a centre and 1 point on a share nine times in ten, but another choice of orbitals often changes a share by 10 to 60% of itself, and typically moves a centre by 0.1 eV, or by 0.3 for an early metal's d and 0.7 for a metal's p."}, "notes": ["Our DFT code projects the states on free atoms' orbitals, made orthogonal by Löwdin's method, and our own script averages over energy, so counts and shares are approximate.", "A shell's centre is the mean energy of the middle 80% of its filled states, over all its element's atoms, and its marks are the means around their 10% and 90% points. Its count includes its share of the bonds, so a formally empty shell has one too.", "Energies are from the valence-band top, and states are counted down to −12 eV, or −17 for Lu 5d, In 5s, In 5p and Br 4p. A shell may have gaps between its marks, so its centre is a mean and needn't be a level. Weight in a distant band can pull a mark far out, and the centre too.", "The shares of the highest filled and the lowest empty state are means over any states that are degenerate with them. Those within 0.3 eV can differ, since a flatter band nearby can outweigh that state.", "The rest of the states lies in shells that aren't named, such as most elements' outer s, or in no orbital, as between the atoms. Most metals' empty p shells aren't projected on, so their neighbours' counts and shares take in part of that weight.", "The d shell of Lu is wide enough to take in part of the neighbours' states, so its weight in the filled states can be too high.", "r²SCAN puts Lu's filled 4f levels too high, so their centre is too shallow.", "These states are calculated without spin–orbit coupling, which would split Br 4p, In 5p and Lu 4f.", "The remaining notes are on the crystal's structure and ground state.", "The gap of a halide in r²SCAN+rVV10 is typically 25 to 35% too narrow, by our tests."], "structure": {"cell": {"a": 6.811, "b": 11.787, "c": 6.723, "beta": 109.42}, "sites": [["Lu", "2a", 0, 0, 0], ["In", "2a", 0, 0.3327, 0], ["Br", "4c", 0.232, 0.1691, 0.2495], ["Br", "4c", 0.2423, 0.338, 0.7556], ["Br", "4c", 0.2505, 0.9917, 0.7543]], "relaxed_in": "r²SCAN+rVV10", "starting_structure": "a guess, made by putting other elements into another crystal's structure, and relaxing or resizing it with learned potentials"}, "values": {"filled_shells": {"Lu 5d": {"electrons_per_atom": 1.7, "centre_eV": null, "lower_mark_eV": null, "upper_mark_eV": -0.9}, "Lu 4f": {"electrons_per_atom": 14.0, "centre_eV": -3.43, "lower_mark_eV": -3.5, "upper_mark_eV": -3.4}, "In 5s": {"electrons_per_atom": 0.9, "centre_eV": -5.56, "lower_mark_eV": -13.4, "upper_mark_eV": -4.4}, "In 5p": {"electrons_per_atom": 1.5, "centre_eV": null, "lower_mark_eV": null, "upper_mark_eV": -2.0}, "Br 4p": {"electrons_per_atom": 5.3, "centre_eV": -1.38, "lower_mark_eV": -3.0, "upper_mark_eV": -0.3}}, "shares_within_0.3_eV_of_the_valence_band_top_percent": {"Br 4p": 98, "Lu 5d": 1, "the rest": 1}, "shares_within_0.3_eV_of_the_conduction_band_bottom_percent": {"In 5s": 48, "Br 4p": 34, "Lu 5d": 13, "the rest": 6}, "shares_of_the_highest_filled_state_percent": {"Br 4p": 98, "Lu 5d": 1}, "shares_of_the_lowest_empty_state_percent": {"In 5s": 48, "Br 4p": 31, "Lu 5d": 10, "the rest": 11}}, "ground_state": {"method": "r²SCAN+rVV10", "program": "our DFT code", "energy_above_hull_meV_per_atom": 11, "magnetic_order": "none"}, "notes_on_the_results": {"notes": ["Part of Lu 5d lies far down, among the s bands, which pull its lower mark down to −13.6 eV, and can pull its centre too, which comes out at −3.48 eV, so neither is given as a value.", "Part of In 5p lies far down, among the s bands, which pull its lower mark down to −13.8 eV, and can pull its centre too, which comes out at −6.22 eV, so neither is given as a value."]}, "run_times": {"this_property": ["Our DFT code, r²SCAN+rVV10 single point with density of states (8 atoms, 100 k-points, 900-point k-mesh for the density of states): 57 s on 16 vCPUs (Intel Xeon)."]}}